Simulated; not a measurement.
{"series": "Mg clusters on bare GaN(10-10)", "what_changes": "the number of atoms", "about": "These values are gathered from the members' own records, and the series may have further members that aren't given here. A pair of members is compared in the methods that have both. The methods disagree on it if two put it in opposite orders, each by more than any stated margin, and it's otherwise too close to tell if one is within that margin. Signs are counted likewise. A percentage is null where the mean size is within the margin. Agreement between methods doesn't show that they're right.", "quantities": [{"quantity": "binding of the last atom, against a lone adatom, in eV", "methods_and_checks": ["Slab DFT in our DFT code, on the lowest flat and heaped clusters that a search with learned potentials and DFT found. Each semilocal method relaxed those, and any hybrid's or VASP's values are single points. A positive binding is a gain. One that breaks or much stretches a bond of the slab counts as reacted, and is used only where no other was found, or where most clusters react. A cluster is heaped if an atom sits on top of others, or stands over 1.2 Å above one and clearly further from the slab, so an upright one counts. Any other is called flat, and can be tilted, puckered or even three-dimensional. Either may be a saddle. This method missed our own marks against measurements. In r²SCAN+rVV10, dimers' binding on metals had a median error of 47% (0.09 eV; always guessing the measured median gives 34%), too strong in 6 of 14, with the right sign in 10 of 11 changes over 0.1 eV. Lone atoms' binding, nearly all on metals, had a median error of 26% (0.53 eV; always guessing the measured median gives 15%), too strong in 21 of 26, with the right sign in 48 of 62 changes over 0.1 eV. Whether the flat cluster of six is the lower gave the observed wetting in 50 of 59 pairs, and wrongly said 'wets' in 9 and 'does not wet' in 0, while guessing that metals alone are wetted gets 50. No nitride, silica or passivated face was among these. The search can miss a form's lowest cluster, and the slab, its mesh or a sheet's cell can be too small. A search of twice the effort from another seed, on 25 random pairs whose surface mostly stays intact, ended over 0.1 eV lower for 8 of 129 structures and as much higher for 1 (by at most 1.2 eV, or 11% of that one's binding against free atoms). It found 6 forms that the first hadn't, and missed 3. With a denser mesh (and a metal one layer thicker) or a wider sheet, the binding per atom of 12 clusters of four against free atoms moved by at most 0.09 eV (2%). Heaped less flat moved by at most 0.11 eV (10% of its mean size), but for one case whose new search missed the lowest heap, by 2.0 eV."], "members": [{"member": "2 atoms", "note": "Its own record lists doubts.", "r²SCAN+rVV10": 0.03, "PBEsol": 0.0, "rev-vdW-DF2": -0.21, "HSE06+D3(BJ)": -0.08}, {"member": "3 atoms", "note": "Its own record lists doubts.", "r²SCAN+rVV10": 0.19}, {"member": "4 atoms", "note": "Its own record lists doubts.", "r²SCAN+rVV10": 0.01}]}, {"quantity": "energy per atom over the bulk metal, in eV", "methods_and_checks": ["Slab DFT in our DFT code, on the lowest flat and heaped clusters that a search with learned potentials and DFT found. Each semilocal method relaxed those, and any hybrid's or VASP's values are single points. A positive binding is a gain. One that breaks or much stretches a bond of the slab counts as reacted, and is used only where no other was found, or where most clusters react. A cluster is heaped if an atom sits on top of others, or stands over 1.2 Å above one and clearly further from the slab, so an upright one counts. Any other is called flat, and can be tilted, puckered or even three-dimensional. Either may be a saddle. This method missed our own marks against measurements. In r²SCAN+rVV10, dimers' binding on metals had a median error of 47% (0.09 eV; always guessing the measured median gives 34%), too strong in 6 of 14, with the right sign in 10 of 11 changes over 0.1 eV. Lone atoms' binding, nearly all on metals, had a median error of 26% (0.53 eV; always guessing the measured median gives 15%), too strong in 21 of 26, with the right sign in 48 of 62 changes over 0.1 eV. Whether the flat cluster of six is the lower gave the observed wetting in 50 of 59 pairs, and wrongly said 'wets' in 9 and 'does not wet' in 0, while guessing that metals alone are wetted gets 50. No nitride, silica or passivated face was among these. The search can miss a form's lowest cluster, and the slab, its mesh or a sheet's cell can be too small. A search of twice the effort from another seed, on 25 random pairs whose surface mostly stays intact, ended over 0.1 eV lower for 8 of 129 structures and as much higher for 1 (by at most 1.2 eV, or 11% of that one's binding against free atoms). It found 6 forms that the first hadn't, and missed 3. With a denser mesh (and a metal one layer thicker) or a wider sheet, the binding per atom of 12 clusters of four against free atoms moved by at most 0.09 eV (2%). Heaped less flat moved by at most 0.11 eV (10% of its mean size), but for one case whose new search missed the lowest heap, by 2.0 eV."], "members": [{"member": "2 atoms", "note": "Its own record lists doubts.", "r²SCAN+rVV10": -0.04, "PBEsol": 0.06, "rev-vdW-DF2": -0.14}, {"member": "3 atoms", "note": "Its own record lists doubts.", "r²SCAN+rVV10": -0.1}, {"member": "4 atoms", "note": "Its own record lists doubts.", "r²SCAN+rVV10": -0.08, "PBEsol": -0.01, "rev-vdW-DF2": -0.23}], "agreement": {"margin": 0.04, "all methods": {"on_each_member's_sign": {"agree": 0, "disagree": 1, "too_close_to_tell": 1}, "on_each_pair's_order": {"agree": 0, "disagree": 0, "too_close_to_tell": 1}}, "PBEsol against r²SCAN+rVV10": {"on_each_member's_sign": {"agree": 0, "disagree": 0, "too_close_to_tell": 2}, "on_each_pair's_order": {"agree": 0, "disagree": 0, "too_close_to_tell": 1}, "mean_difference": 0.085, "mean_absolute_difference_as_percent_of_the_mean_size": 141.7, "mean_absolute_difference_in_changes_between_members_as_percent_of_their_mean_size": null}, "rev-vdW-DF2 against r²SCAN+rVV10": {"on_each_member's_sign": {"agree": 1, "disagree": 0, "too_close_to_tell": 1}, "on_each_pair's_order": {"agree": 0, "disagree": 0, "too_close_to_tell": 1}, "mean_difference": -0.125, "mean_absolute_difference_as_percent_of_the_mean_size": 208.3, "mean_absolute_difference_in_changes_between_members_as_percent_of_their_mean_size": null}}}, {"quantity": "heaped less flat, for the whole cluster (positive if flat is lower), in eV", "methods_and_checks": ["Slab DFT in our DFT code, on the lowest flat and heaped clusters that a search with learned potentials and DFT found. Each semilocal method relaxed those, and any hybrid's or VASP's values are single points. A positive binding is a gain. One that breaks or much stretches a bond of the slab counts as reacted, and is used only where no other was found, or where most clusters react. A cluster is heaped if an atom sits on top of others, or stands over 1.2 Å above one and clearly further from the slab, so an upright one counts. Any other is called flat, and can be tilted, puckered or even three-dimensional. Either may be a saddle. This method missed our own marks against measurements. In r²SCAN+rVV10, dimers' binding on metals had a median error of 47% (0.09 eV; always guessing the measured median gives 34%), too strong in 6 of 14, with the right sign in 10 of 11 changes over 0.1 eV. Lone atoms' binding, nearly all on metals, had a median error of 26% (0.53 eV; always guessing the measured median gives 15%), too strong in 21 of 26, with the right sign in 48 of 62 changes over 0.1 eV. Whether the flat cluster of six is the lower gave the observed wetting in 50 of 59 pairs, and wrongly said 'wets' in 9 and 'does not wet' in 0, while guessing that metals alone are wetted gets 50. No nitride, silica or passivated face was among these. The search can miss a form's lowest cluster, and the slab, its mesh or a sheet's cell can be too small. A search of twice the effort from another seed, on 25 random pairs whose surface mostly stays intact, ended over 0.1 eV lower for 8 of 129 structures and as much higher for 1 (by at most 1.2 eV, or 11% of that one's binding against free atoms). It found 6 forms that the first hadn't, and missed 3. With a denser mesh (and a metal one layer thicker) or a wider sheet, the binding per atom of 12 clusters of four against free atoms moved by at most 0.09 eV (2%). Heaped less flat moved by at most 0.11 eV (10% of its mean size), but for one case whose new search missed the lowest heap, by 2.0 eV."], "members": [{"member": "3 atoms", "note": "Its own record lists doubts.", "r²SCAN+rVV10": 0.62}, {"member": "4 atoms", "note": "Its own record lists doubts.", "r²SCAN+rVV10": 0.29, "PBEsol": 0.21, "rev-vdW-DF2": 0.35, "HSE06+D3(BJ)": 0.19}]}]}